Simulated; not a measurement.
{"material": "P2₁2₁2₁ BaGeO₃(001) on P-4m2 AlInAs₂(001) [zincblende (100)]", "family": "junctions of semiconductors and insulators", "design": {"substrate": "AlInAs2", "film": "BaGeO3", "fit": 1}, "method": "One abrupt interface between two stoichiometric slabs in vacuum, at 0 K, with the film strained to the substrate. Indices are on the axes of each space group's standard setting. Each crystal was relaxed beforehand in r²SCAN+rVV10 in VASP. The learned potential PET-MAD ranked its faces and endings, and with D3 chose the arrangement, and but for magnetic metals and some other magnets set the film's thinning and inner displacements and each slab's far face, which DFT holds as they are. r²SCAN+rVV10 in our DFT code (PAW, 480 eV, dipole correction) relaxed up to 6 Å on each side of the interface, and the same atoms of each slab alone, for up to three pairs of endings. The values are those of the pair with the highest work of separation less the cost of its two cuts, which is the potential's less what the bare slabs gain in DFT. Band edges are those of the unstrained bulk crystals in HSE06, plus any spin–orbit shift from r²SCAN in VASP, lined up by the atoms' potentials in each slab's middle, and followed to the interface along any field there.", "check_against_measurements": {"summary": "The valence offsets were compared with published measurements on 103 pairs, whatever face was measured, and the conduction offsets on 40, many of them derived from measured gaps. They were 0.91 and 0.93 eV off (root mean square). Half of the valence offsets were within 0.38 eV, but 19 missed by over 1 eV, and the worst by 3.9 eV. Sorted afterwards, those with a face that is said to be made neutral by a partly filled plane, or with a warning of a field, did no better than predicting no change, and those with a gap of over 6 eV were about 1.2 eV off. The work and the dipole are unchecked. About a fifth of the library was added after this comparison: most of its magnets, ordered alloys and semimetals, every crystal of over 24 atoms, and those with Pr, Nd or a noble gas.", "properties": {"valence offset": {"bar": "missed, with a mean error in a change of 0.92 eV, against a bar of 0.35 and 1.76 for predicting no change", "least_change_taken_as_resolved": "0.95 eV"}, "conduction offset": {"bar": "missed, with a mean error in a change of 0.70 eV, against a bar of 0.35 and 1.42 for predicting no change", "least_change_taken_as_resolved": "0.95 eV"}}}, "warnings": ["Under this face, AlInAs₂'s ordered cell has planes with unlike shares of In and Al, where a random alloy's are alike. So its bare levels and the values belong to this ordering and ending, and needn't be the alloy's.", "AlInAs₂ is a small ordered cell, which stands for a crystal whose mixed atoms are usually disordered. Its gap and band edges may differ from a random one's by a few tenths of an eV.", "Nothing tests how far the two crystals would react in time, or whether this interface could be grown. Other faces, endings or oxygen contents can give very different values."], "caution": "Some of these results are doubtful; see the notes after them.", "substrate": {"formula": "AlInAs2", "space_group": "P-4m2", "lattice_lengths_A": [4.14, 4.14, 5.898], "face": "(001)", "cells_in_the_ending": 2, "outer_planes_before_relaxing": "In, As₂ at 1.6 Å, Al₂ at 2.9 Å", "on_the_relaxed_bare_face": "each element's outermost atom lies at a depth of 0.0 Å for In, 0.3 Å for As and 1.7 Å for Al", "hse06_gap_eV": 1.4, "r2scan_rvv10_gap_without_spin_orbit_coupling_eV": 1.22, "spin_orbit_coupling_included": true, "bare_ionisation_energy_eV": 4.9, "bare_electron_affinity_eV": 3.5}, "film": {"formula": "BaGeO3", "space_group": "P2_12_12_1", "lattice_lengths_A": [4.594, 5.7, 12.793], "face": "(001)", "cells_in_the_ending": 1, "outer_planes_before_relaxing": "O, Ba at 0.5 Å, GeO at 1.2 Å, O at 1.6 Å", "on_the_relaxed_bare_face": "each element's outermost atom lies at a depth of 0.0 Å for O, 0.4 Å for Ba and 1.1 Å for Ge", "note": "The lattice lengths are the unstrained crystal's, and the bare levels the strained film's.", "hse06_gap_eV": 5.51, "r2scan_rvv10_gap_without_spin_orbit_coupling_eV": 4.32, "spin_orbit_coupling_included": true, "bare_ionisation_energy_eV": 6.67, "bare_electron_affinity_eV": 1.16}, "fit": "4 cells of BaGeO₃(001) on 6 of AlInAs₂(001), with [010] along [110], in 102.8 Å² and 216 atoms; the film is strained by +2.7% and −4.4% in the plane and +0.9% along its normal", "values": {"valence_offset_eV": -3.52, "conduction_offset_eV": 0.59, "work_of_separation_J_per_m2": 0.75, "shortest_distance_across_A": 2.17, "interface_dipole_eV": -1.75, "alignment": "straddling (type I), with the lower conduction edge in AlInAs₂ and the higher valence edge in AlInAs₂"}, "standard_errors": {}, "definitions": {"valence_offset_eV": "The film's valence edge less the substrate's.", "conduction_offset_eV": "The film's conduction edge less the substrate's.", "work_of_separation_J_per_m2": "The energy to part the interface into two relaxed slabs, with the film still strained.", "shortest_distance_across_A": "The shortest distance between an atom of the substrate and one of the film.", "interface_dipole_eV": "How far joining raises the film's levels against the substrate's, from where a common vacuum level puts them."}, "search": ["the learned potential PET-MAD, with D3's dispersion, relaxed 32 placings, and has a work of separation of 0.77 J/m² for this one", "AlInAs₂(001) is made neutral by a partly filled outer plane, and ends, before relaxing and in 2 cells of its face, in In, As₂ at 1.6 Å, Al₂ at 2.9 Å", "BaGeO₃ ends, before relaxing and in one cell of its face, in O, Ba at 0.5 Å, GeO at 1.2 Å, O at 1.6 Å", "AlInAs₂'s indices are on its ordered cell's axes, and its (001) is the (100) face of its parent zincblende", "BaGeO₃ is chiral, and the search may have laid it in either hand"], "other_endings": [], "bonding": "shortest distance across 2.17 Å (O–In, the film's atom first); contacts within 1.17 times their covalent radii and 0.7 Å of both atoms' shortest: O–In 2.9 per nm² at 2.17–2.23 Å, Ba–As 4.9 per nm² at 3.33–3.57 Å", "structure": {"cell_A": [[4.14, 4.14, 0.0], [-12.419, 12.419, 0.0], [0.0, 0.0, 56.0]], "symbols": "In As As Al Al As As In In As As Al Al As As In In As As Al Al As As In In As As Al Al As As In In As As Al Al As As In In As As Al Al As As In In As As Al Al As As In In As As Al Al As As In In As As Al Al As As In In As As Al Al As As In In As As Al Al As As In In As As Al Al As As In O Ba O Ge O O Ge O Ba O O Ba O Ge O O Ge O Ba O O Ba O Ge O O Ge O Ba O O Ba O Ge O O Ge O Ba O O Ba O Ge O O Ge O Ba O O Ba O Ge O O Ge O Ba O O Ba O Ge O O Ge O Ba O O Ba O Ge O O Ge O Ba O O Ba O Ge O O Ge O Ba O O Ba O Ge O O Ge O Ba O O Ba O Ge O O Ge O Ba O O Ba O Ge O O Ge O Ba O", "substrate_atoms": 96, "positions_from_the_learned_potential_A": [[-0.0, 0.01, 7.6], [0.0, 5.82, 7.8], [-0.0, 2.47, 7.8], [-10.35, 14.49, 9.23], [2.07, 6.21, 9.23], [2.09, 4.14, 10.6], [-2.09, 4.14, 10.6], [0.0, 0.0, 12.2], [-0.0, 4.14, 12.2], [0.0, 6.21, 13.8], [-0.0, 2.07, 13.8], [2.07, 2.07, 15.15], [-2.07, 2.07, 15.15], [2.07, 4.14, 16.5], [-2.07, 4.14, 16.5], [0.0, 0.0, 18.1], [-0.0, 4.14, 18.1], [0.0, 6.21, 19.7], [-0.0, 2.07, 19.7], [2.07, 2.07, 21.05], [-2.07, 2.07, 21.05], [2.07, 4.14, 22.4], [-2.07, 4.14, 22.4], [0.0, 0.0, 24.0], [-0.0, 4.14, 24.0], [0.02, 6.19, 25.55], [-0.01, 2.1, 25.56], [2.05, 2.09, 26.91], [2.07, 6.2, 26.92], [2.4, 4.15, 28.36], [-2.45, 4.16, 28.2], [-0.05, 4.08, 28.93], [-4.14, 4.15, 7.6], [-4.14, 9.96, 7.8], [-4.14, 6.61, 7.8], [-2.07, 6.21, 9.23], [-2.07, 10.35, 9.23], [-2.05, 8.28, 10.6], [-6.23, 8.28, 10.6], [-4.14, 4.14, 12.2], [-4.14, 8.28, 12.2], [-4.14, 10.35, 13.8], [-4.14, 6.21, 13.8], [-2.07, 6.21, 15.15], [-6.21, 6.21, 15.15], [-2.07, 8.28, 16.5], [-6.21, 8.28, 16.5], [-4.14, 4.14, 18.1], [-4.14, 8.28, 18.1], [-4.14, 10.35, 19.7], [-4.14, 6.21, 19.7], [-2.07, 6.21, 21.05], [-6.21, 6.21, 21.05], [-2.07, 8.28, 22.4], [-6.21, 8.28, 22.4], [-4.14, 4.14, 24.0], [-4.14, 8.28, 24.0], [-4.17, 10.34, 25.64], [-4.13, 6.23, 25.56], [-2.04, 6.25, 26.89], [-2.05, 10.32, 26.95], [-1.59, 8.27, 28.33], [-6.43, 8.17, 28.43], [-3.96, 7.86, 29.07], [-8.28, 8.29, 7.6], [-8.28, 14.1, 7.8], [-8.28, 10.75, 7.8], [-6.21, 10.35, 9.23], [-6.21, 14.49, 9.23], [-6.19, 12.42, 10.6], [-10.37, 12.42, 10.6], [-8.28, 8.28, 12.2], [-8.28, 12.42, 12.2], [-8.28, 14.49, 13.8], [-8.28, 10.35, 13.8], [-6.21, 10.35, 15.15], [-10.35, 10.35, 15.15], [-6.21, 12.42, 16.5], [-10.35, 12.42, 16.5], [-8.28, 8.28, 18.1], [-8.28, 12.42, 18.1], [-8.28, 14.49, 19.7], [-8.28, 10.35, 19.7], [-6.21, 10.35, 21.05], [-10.35, 10.35, 21.05], [-6.21, 12.42, 22.4], [-10.35, 12.42, 22.4], [-8.28, 8.28, 24.0], [-8.28, 12.42, 24.0], [-8.29, 14.47, 25.56], [-8.24, 10.36, 25.64], [-6.2, 10.34, 27.11], [-6.22, 14.48, 26.92], [-6.01, 12.51, 28.5], [-10.84, 12.42, 28.18], [-8.5, 12.71, 29.05], [-0.71, 6.39, 48.4], [-1.16, 8.97, 47.99], [-2.79, 4.29, 47.47], [-1.41, 5.31, 47.28], [-3.2, 7.2, 46.92], [-1.38, 5.92, 45.56], [-2.5, 7.3, 45.26], [-1.47, 8.69, 45.17], [-3.09, 3.92, 44.45], [-3.48, 6.75, 43.95], [0.11, 7.31, 42.08], [-2.72, 7.7, 41.6], [-2.08, 5.2, 40.94], [-3.45, 4.16, 40.79], [-4.8, 5.32, 40.45], [0.59, 7.61, 39.13], [-1.36, 9.35, 38.79], [-2.37, 7.95, 38.65], [-1.79, 5.5, 37.98], [-4.53, 5.82, 37.5], [-0.91, 6.22, 35.49], [-1.13, 8.95, 35.15], [-2.82, 4.18, 34.29], [-1.47, 5.26, 34.17], [-3.24, 7.12, 33.92], [-1.46, 5.93, 32.47], [-2.57, 7.34, 32.26], [-1.52, 8.7, 32.22], [-3.22, 3.9, 31.44], [-3.66, 6.84, 30.98], [-3.81, 9.49, 48.4], [-4.26, 12.07, 47.99], [-5.89, 7.4, 47.47], [-4.52, 8.42, 47.28], [-6.31, 10.31, 46.92], [-4.48, 9.02, 45.56], [-5.61, 10.4, 45.26], [-4.58, 11.8, 45.17], [-6.19, 7.03, 44.45], [-6.58, 9.86, 43.95], [-2.99, 10.41, 42.08], [-5.82, 10.81, 41.6], [-5.18, 8.3, 40.94], [-6.56, 7.27, 40.79], [-7.91, 8.42, 40.45], [-2.51, 10.71, 39.13], [-4.47, 12.46, 38.79], [-5.47, 11.06, 38.65], [-4.89, 8.61, 37.98], [-7.64, 8.92, 37.5], [-3.89, 9.27, 35.61], [-4.26, 12.06, 35.21], [-5.95, 7.34, 34.46], [-4.53, 8.32, 34.33], [-6.24, 10.31, 34.16], [-4.44, 9.06, 32.69], [-5.67, 10.39, 32.44], [-4.63, 11.76, 32.33], [-6.37, 7.03, 31.65], [-6.76, 9.73, 31.33], [-6.92, 12.6, 48.4], [-7.37, 15.18, 47.99], [-9.0, 10.5, 47.47], [-7.62, 11.52, 47.28], [-9.41, 13.41, 46.92], [-7.59, 12.13, 45.56], [-8.71, 13.51, 45.26], [-7.68, 14.9, 45.17], [-9.3, 10.13, 44.45], [-9.69, 12.96, 43.95], [-6.1, 13.52, 42.08], [-8.93, 13.91, 41.6], [-8.29, 11.41, 40.94], [-9.66, 10.37, 40.79], [-11.01, 11.53, 40.45], [-5.61, 13.82, 39.13], [-7.57, 15.56, 38.79], [-8.58, 14.16, 38.65], [-8.0, 11.71, 37.98], [-10.74, 12.03, 37.5], [-7.1, 12.5, 35.66], [-7.34, 15.21, 35.17], [-9.02, 10.45, 34.45], [-7.62, 11.45, 34.4], [-9.4, 13.41, 33.96], [-7.43, 12.19, 32.76], [-8.55, 13.54, 32.39], [-7.59, 14.96, 32.29], [-9.28, 9.98, 31.54], [-9.41, 12.95, 31.01], [2.4, 3.28, 48.4], [1.95, 5.86, 47.99], [0.31, 1.19, 47.47], [1.69, 2.21, 47.28], [-0.1, 4.1, 46.92], [1.73, 2.81, 45.56], [0.6, 4.19, 45.26], [1.63, 5.59, 45.17], [0.02, 0.82, 44.45], [-0.37, 3.65, 43.95], [3.22, 4.2, 42.08], [0.39, 4.6, 41.6], [1.03, 2.09, 40.94], [-0.35, 1.06, 40.79], [-1.7, 2.21, 40.45], [3.7, 4.5, 39.13], [1.74, 6.25, 38.79], [0.74, 4.85, 38.65], [1.32, 2.4, 37.98], [-1.43, 2.71, 37.5], [2.2, 3.14, 35.54], [1.95, 5.86, 35.13], [0.25, 1.15, 34.33], [1.65, 2.15, 34.25], [-0.05, 4.17, 33.85], [1.8, 2.82, 32.57], [0.69, 4.19, 32.23], [1.67, 5.59, 32.02], [0.07, 0.73, 31.37], [-0.36, 3.56, 30.99]], "relaxed_positions_A": [[-0.0, 0.01, 7.6], [0.0, 5.82, 7.8], [-0.0, 2.47, 7.8], [-10.35, 14.49, 9.23], [2.07, 6.21, 9.23], [2.09, 4.14, 10.6], [-2.09, 4.14, 10.6], [0.0, 0.0, 12.2], [0.0, 4.14, 12.2], [0.0, 6.21, 13.8], [0.0, 2.07, 13.8], [2.07, 2.07, 15.15], [-2.07, 2.07, 15.15], [2.07, 4.14, 16.5], [-2.07, 4.14, 16.5], [0.0, 0.0, 18.1], [0.0, 4.14, 18.1], [0.0, 6.21, 19.7], [0.0, 2.07, 19.7], [2.07, 2.07, 21.05], [-2.07, 2.07, 21.05], [2.07, 4.14, 22.4], [-2.07, 4.14, 22.4], [0.0, 0.0, 24.0], [0.0, 4.14, 24.0], [0.02, 6.19, 25.57], [-0.01, 2.09, 25.57], [2.05, 2.08, 26.91], [2.08, 6.19, 26.92], [2.4, 4.14, 28.38], [-2.43, 4.17, 28.21], [-0.05, 4.13, 28.96], [-4.14, 4.15, 7.6], [-4.14, 9.96, 7.8], [-4.14, 6.61, 7.8], [-2.07, 6.21, 9.23], [-2.07, 10.35, 9.23], [-2.05, 8.28, 10.6], [-6.23, 8.28, 10.6], [-4.14, 4.14, 12.2], [-4.14, 8.28, 12.2], [-4.14, 10.35, 13.8], [-4.14, 6.21, 13.8], [-2.07, 6.21, 15.15], [-6.21, 6.21, 15.15], [-2.07, 8.28, 16.5], [-6.21, 8.28, 16.5], [-4.14, 4.14, 18.1], [-4.14, 8.28, 18.1], [-4.14, 10.35, 19.7], [-4.14, 6.21, 19.7], [-2.07, 6.21, 21.05], [-6.21, 6.21, 21.05], [-2.07, 8.28, 22.4], [-6.21, 8.28, 22.4], [-4.14, 4.14, 24.0], [-4.14, 8.28, 24.0], [-4.15, 10.34, 25.64], [-4.13, 6.23, 25.57], [-2.04, 6.25, 26.89], [-2.04, 10.33, 26.95], [-1.6, 8.28, 28.37], [-6.43, 8.19, 28.43], [-3.98, 7.93, 29.1], [-8.28, 8.29, 7.6], [-8.28, 14.1, 7.8], [-8.28, 10.75, 7.8], [-6.21, 10.35, 9.23], [-6.21, 14.49, 9.23], [-6.19, 12.42, 10.6], [-10.37, 12.42, 10.6], [-8.28, 8.28, 12.2], [-8.28, 12.42, 12.2], [-8.28, 14.49, 13.8], [-8.28, 10.35, 13.8], [-6.21, 10.35, 15.15], [-10.35, 10.35, 15.15], [-6.21, 12.42, 16.5], [-10.35, 12.42, 16.5], [-8.28, 8.28, 18.1], [-8.28, 12.42, 18.1], [-8.28, 14.49, 19.7], [-8.28, 10.35, 19.7], [-6.21, 10.35, 21.05], [-10.35, 10.35, 21.05], [-6.21, 12.42, 22.4], [-10.35, 12.42, 22.4], [-8.28, 8.28, 24.0], [-8.28, 12.42, 24.0], [-8.29, 14.47, 25.57], [-8.24, 10.35, 25.63], [-6.19, 10.34, 27.08], [-6.21, 14.46, 26.92], [-5.99, 12.49, 28.5], [-10.82, 12.4, 28.2], [-8.47, 12.71, 29.04], [-0.73, 6.4, 48.39], [-1.18, 8.98, 47.98], [-2.82, 4.31, 47.45], [-1.44, 5.33, 47.26], [-3.23, 7.22, 46.9], [-1.4, 5.93, 45.54], [-2.53, 7.31, 45.25], [-1.5, 8.71, 45.16], [-3.11, 3.93, 44.43], [-3.5, 6.77, 43.94], [0.08, 7.32, 42.07], [-2.74, 7.72, 41.59], [-2.11, 5.21, 40.93], [-3.48, 4.18, 40.78], [-4.83, 5.33, 40.44], [0.57, 7.62, 39.12], [-1.39, 9.37, 38.78], [-2.39, 7.97, 38.64], [-1.81, 5.52, 37.97], [-4.56, 5.83, 37.49], [-0.92, 6.21, 35.51], [-1.14, 8.94, 35.13], [-2.83, 4.18, 34.32], [-1.48, 5.24, 34.19], [-3.25, 7.11, 33.93], [-1.46, 5.91, 32.5], [-2.58, 7.33, 32.27], [-1.52, 8.68, 32.26], [-3.23, 3.89, 31.43], [-3.67, 6.83, 31.01], [-3.84, 9.51, 48.39], [-4.29, 12.09, 47.98], [-5.92, 7.41, 47.45], [-4.54, 8.43, 47.26], [-6.33, 10.32, 46.9], [-4.51, 9.04, 45.54], [-5.63, 10.42, 45.25], [-4.61, 11.81, 45.16], [-6.22, 7.04, 44.43], [-6.61, 9.87, 43.94], [-3.02, 10.43, 42.07], [-5.85, 10.82, 41.59], [-5.21, 8.32, 40.93], [-6.58, 7.28, 40.78], [-7.94, 8.44, 40.44], [-2.54, 10.73, 39.12], [-4.49, 12.47, 38.78], [-5.5, 11.07, 38.64], [-4.92, 8.62, 37.97], [-7.66, 8.94, 37.49], [-3.89, 9.26, 35.63], [-4.26, 12.06, 35.18], [-5.95, 7.33, 34.48], [-4.54, 8.32, 34.35], [-6.25, 10.31, 34.18], [-4.44, 9.07, 32.72], [-5.67, 10.39, 32.45], [-4.63, 11.77, 32.35], [-6.38, 7.0, 31.63], [-6.76, 9.72, 31.35], [-6.94, 12.61, 48.39], [-7.39, 15.19, 47.98], [-9.03, 10.52, 47.45], [-7.65, 11.54, 47.26], [-9.44, 13.43, 46.9], [-7.61, 12.14, 45.54], [-8.74, 13.52, 45.25], [-7.71, 14.92, 45.16], [-9.32, 10.14, 44.43], [-9.71, 12.98, 43.94], [-6.13, 13.53, 42.07], [-8.95, 13.93, 41.59], [-8.32, 11.42, 40.93], [-9.69, 10.39, 40.78], [-11.04, 11.54, 40.44], [-5.64, 13.83, 39.12], [-7.6, 15.58, 38.78], [-8.6, 14.18, 38.64], [-8.02, 11.73, 37.97], [-10.77, 12.04, 37.49], [-7.09, 12.49, 35.68], [-7.35, 15.19, 35.15], [-9.03, 10.45, 34.49], [-7.63, 11.45, 34.42], [-9.4, 13.41, 33.99], [-7.44, 12.18, 32.78], [-8.56, 13.53, 32.41], [-7.59, 14.95, 32.31], [-9.28, 9.99, 31.52], [-9.42, 12.94, 31.03], [2.37, 3.3, 48.39], [1.92, 5.88, 47.98], [0.29, 1.2, 47.45], [1.66, 2.22, 47.26], [-0.12, 4.11, 46.9], [1.7, 2.83, 45.54], [0.58, 4.21, 45.25], [1.6, 5.6, 45.16], [-0.01, 0.83, 44.43], [-0.4, 3.66, 43.94], [3.19, 4.22, 42.07], [0.36, 4.61, 41.59], [1.0, 2.11, 40.93], [-0.38, 1.07, 40.78], [-1.73, 2.23, 40.44], [3.67, 4.52, 39.12], [1.72, 6.26, 38.78], [0.71, 4.86, 38.64], [1.29, 2.41, 37.97], [-1.45, 2.73, 37.49], [2.2, 3.14, 35.57], [1.95, 5.85, 35.1], [0.26, 1.14, 34.38], [1.65, 2.14, 34.27], [-0.07, 4.15, 33.88], [1.8, 2.81, 32.6], [0.68, 4.18, 32.26], [1.66, 5.58, 32.07], [0.09, 0.73, 31.35], [-0.37, 3.55, 31.03]], "largest_force_eV_per_A": 0.045}, "notes_on_the_results": {"warnings": ["AlInAs₂'s bare levels, and so the dipole, are those of its partly filled plane, and may be far from a real surface's. So may the line-up, where the crystals hardly bond.", "Alone, the slab of AlInAs₂ has rearranged, moving an atom of In by 1.2 Å, much as in the joined cell. Its bare levels are that slab's, and the work is measured against it."]}, "run_times": ["structure search with the learned potential PET-MAD and D3 (216 atoms): 365 s on 16 vCPUs (Intel Xeon).", "r²SCAN+rVV10 potentials and edges of a bulk crystal in our DFT code, 2 runs (4 to 20 atoms): 4 to 19 s each on 16 vCPUs (AMD EPYC).", "HSE06 band edges of a bulk crystal in our DFT code (4 atoms): 7 s on 16 vCPUs (AMD EPYC).", "HSE06 band edges of a bulk crystal in our DFT code (20 atoms): 12 s on 60 vCPUs (AMD EPYC).", "r²SCAN+rVV10 relaxation of a slab in our DFT code, 3 runs (96 to 216 atoms): 215 to 2,558 s each on 16 vCPUs (AMD EPYC, Intel Xeon).", "r²SCAN+rVV10 single point of a slab in our DFT code, 3 runs (96 to 216 atoms): 96 to 452 s each on 16 vCPUs (AMD EPYC, Intel Xeon)."]}